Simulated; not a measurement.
{"formula": "Na7Ga2P5", "space_group": "P2_1/m", "property": "Bader charges", "method": {"name": "r²SCAN, with Bader's analysis of the density", "program": "our DFT code", "known_error": "In our tests on over 100 crystals, our DFT code's and VASP's mean charges of an element differed by 0.01 e in the median, and by about 0.3 e at most, in perchlorates, where our DFT code's match a calculation with all the electrons."}, "notes": ["Sites are numbered by element in the order of the structure's list, and are given only where an element's atoms differ by 0.05 e or more.", "A Bader charge is not an oxidation state: in a salt it's usually smaller, and in an alloy it also counts how the atoms share the space.", "Our own script averages the atoms' charges, and gives any maximum of the density on a bond between two like atoms of a non-metal or metalloid to those atoms.", "The remaining notes are on the crystal's structure and ground state.", "The gap in r²SCAN is typically 20 to 30% too narrow, by our tests."], "values": {"mean_charges_e": {"Na": 0.81, "Ga": 0.73, "P": -1.43}, "charges_of_unlike_sites_e": {"P1": -1.59, "P2": -1.18, "P3": -1.6}, "mean_basin_volumes_Å3": {"Na": 9.9, "Ga": 15.7, "P": 36.5}}, "structure": {"cell": {"a": 7.017, "b": 12.292, "c": 7.437, "beta": 118.03}, "sites": [["Na", "2e", 0.0661, 0.25, 0.2593], ["Na", "2e", 0.2536, 0.25, 0.8467], ["Na", "2e", 0.6167, 0.25, 0.4072], ["Na", "4f", 0.3076, 0.5783, 0.8847], ["Na", "4f", 0.3922, 0.075, 0.5832], ["Ga", "4f", 0.0864, 0.5869, 0.1699], ["P", "2e", 0.7103, 0.25, 0.8307], ["P", "4f", 0.027, 0.5878, 0.4668], ["P", "4f", 0.2672, 0.0759, 0.1436]], "relaxed_in": "r²SCAN", "starting_structure": "a guess, made by putting other elements into another crystal's structure, and relaxing or resizing it with learned potentials"}, "ground_state": {"method": "r²SCAN", "program": "our DFT code", "energy_above_hull_meV_per_atom": 0, "magnetic_order": "none"}, "run_times": {"this_property": ["Our DFT code, r²SCAN single point with Bader charges (28 atoms, 81 k-points): 25 s on 16 vCPUs (Intel Xeon)."]}}